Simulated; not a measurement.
{"material": "Pnma P₂O₅(100) on P2₁3 RuSi(100)", "family": "junctions of semiconductors and insulators", "design": {"substrate": "RuSi", "film": "P2O5", "fit": 1}, "method": "One abrupt interface between two stoichiometric slabs in vacuum, at 0 K, with the film strained to the substrate. Indices are on the axes of each space group's standard setting. Each crystal was relaxed beforehand in r²SCAN+rVV10 in VASP. The learned potential PET-MAD ranked its faces and endings, and with D3 chose the arrangement, and but for magnetic metals and some other magnets set the film's thinning and inner displacements and each slab's far face, which DFT holds as they are. r²SCAN+rVV10 in our DFT code (PAW, 480 eV, dipole correction) relaxed up to 6 Å on each side of the interface, and the same atoms of each slab alone, for up to three pairs of endings. The values are those of the pair with the highest work of separation less the cost of its two cuts, which is the potential's less what the bare slabs gain in DFT. Band edges are those of the unstrained bulk crystals in HSE06, plus any spin–orbit shift from r²SCAN in VASP, lined up by the atoms' potentials in each slab's middle, and followed to the interface along any field there.", "check_against_measurements": {"summary": "The valence offsets were compared with published measurements on 103 pairs, whatever face was measured, and the conduction offsets on 40, many of them derived from measured gaps. They were 0.91 and 0.93 eV off (root mean square). Half of the valence offsets were within 0.38 eV, but 19 missed by over 1 eV, and the worst by 3.9 eV. Sorted afterwards, those with a face that is said to be made neutral by a partly filled plane, or with a warning of a field, did no better than predicting no change, and those with a gap of over 6 eV were about 1.2 eV off. The work and the dipole are unchecked. About a fifth of the library was added after this comparison: most of its magnets, ordered alloys and semimetals, every crystal of over 24 atoms, and those with Pr, Nd or a noble gas.", "properties": {"valence offset": {"bar": "missed, with a mean error in a change of 0.92 eV, against a bar of 0.35 and 1.76 for predicting no change", "least_change_taken_as_resolved": "0.95 eV"}, "conduction offset": {"bar": "missed, with a mean error in a change of 0.70 eV, against a bar of 0.35 and 1.42 for predicting no change", "least_change_taken_as_resolved": "0.95 eV"}}}, "warnings": ["Only those faces of P₂O₅ that have small cells were tried, so it may have one of lower energy.", "Nothing tests how far the two crystals would react in time, or whether this interface could be grown. Other faces, endings or oxygen contents can give very different values."], "caution": "Some of these results are doubtful; see the notes after them.", "substrate": {"formula": "RuSi", "space_group": "P2_13", "lattice_lengths_A": [4.701, 4.701, 4.701], "face": "(100)", "cells_in_the_ending": 1, "outer_planes_before_relaxing": "RuSi, RuSi at 1.1 Å, RuSi at 2.4 Å", "on_the_relaxed_bare_face": "each element's outermost atom lies at a depth of 0.0 Å for Ru and 0.0 Å for Si", "hse06_gap_eV": 0.7, "r2scan_rvv10_gap_without_spin_orbit_coupling_eV": 0.3, "spin_orbit_coupling_included": true, "bare_ionisation_energy_eV": 4.97, "bare_electron_affinity_eV": 4.27}, "film": {"formula": "P2O5", "space_group": "Pnma", "lattice_lengths_A": [9.046, 4.888, 7.095], "face": "(100)", "cells_in_the_ending": 1, "outer_planes_before_relaxing": "O, P at 1.4 Å, O₃ at 1.7 Å, PO at 2.6 Å", "on_the_relaxed_bare_face": "each element's outermost atom lies at a depth of 0.0 Å for O and 1.3 Å for P", "note": "The lattice lengths are the unstrained crystal's, and the bare levels the strained film's.", "hse06_gap_eV": 7.61, "r2scan_rvv10_gap_without_spin_orbit_coupling_eV": 6.35, "spin_orbit_coupling_included": false, "bare_ionisation_energy_eV": 10.85, "bare_electron_affinity_eV": 3.24}, "fit": "2 cells of P₂O₅(100) on 3 of RuSi(100), with [010] along [010], in 66.3 Å² and 232 atoms; the film is strained by −0.6% and −3.8% in the plane and +1.9% along its normal", "values": {"valence_offset_eV": -6.52, "conduction_offset_eV": 0.39, "work_of_separation_J_per_m2": 0.33, "shortest_distance_across_A": 2.27, "interface_dipole_eV": -0.64, "alignment": "straddling (type I), with the lower conduction edge in RuSi and the higher valence edge in RuSi"}, "standard_errors": {}, "definitions": {"valence_offset_eV": "The film's valence edge less the substrate's.", "conduction_offset_eV": "The film's conduction edge less the substrate's.", "work_of_separation_J_per_m2": "The energy to part the interface into two relaxed slabs, with the film still strained.", "shortest_distance_across_A": "The shortest distance between an atom of the substrate and one of the film.", "interface_dipole_eV": "How far joining raises the film's levels against the substrate's, from where a common vacuum level puts them."}, "search": ["the learned potential PET-MAD, with D3's dispersion, relaxed 32 placings, and has a work of separation of 0.69 J/m² for this one", "RuSi ends, before relaxing and in one cell of its face, in RuSi, RuSi at 1.1 Å, RuSi at 2.4 Å", "P₂O₅ ends, before relaxing and in one cell of its face, in O, P at 1.4 Å, O₃ at 1.7 Å, PO at 2.6 Å"], "other_endings": [], "bonding": "shortest distance across 2.27 Å (O–Ru, the film's atom first); contacts within 1.17 times their covalent radii and 0.7 Å of both atoms' shortest: O–Ru 3.0 per nm² at 2.27–2.32 Å", "structure": {"cell_A": [[4.701, 0.0, 0.0], [0.0, 14.104, 0.0], [0.0, 0.0, 57.6]], "symbols": "Ru Si Si Ru Ru Si Si Ru Ru Si Si Ru Ru Si Si Ru Ru Si Si Ru Ru Si Si Ru Ru Si Si Ru Ru Si Si Ru Ru Si Si Ru Ru Si Si Ru Ru Si Si Ru Ru Si Si Ru Ru Si Si Ru Ru Si Si Ru Ru Si Si Ru Ru Si Si Ru Ru Si Si Ru Ru Si Si Ru Ru Si Si Ru Ru Si Si Ru Ru Si Si Ru Ru Si Si Ru Ru Si Si Ru Ru Si Si Ru Ru Si Si Ru Ru Si Si Ru Ru Si Si Ru Ru Si Si Ru Ru Si Si Ru Ru Si Si Ru O P O O O O P P O O O O P O O P O O O O P P O O O O P O O P O O O O P P O O O O P O O P O O O O P P O O O O P O O P O O O O P P O O O O P O O P O O O O P P O O O O P O O P O O O O P P O O O O P O O P O O O O P P O O O O P O", "substrate_atoms": 120, "positions_from_the_learned_potential_A": [[0.49, 2.01, 7.24], [2.88, 2.8, 7.27], [0.42, 4.34, 7.97], [2.85, 0.48, 8.13], [1.84, 2.91, 9.46], [4.28, 1.94, 9.46], [1.95, 0.43, 10.34], [4.15, 4.15, 10.48], [0.55, 1.79, 11.7], [2.77, 2.77, 11.85], [0.41, 4.29, 12.67], [2.92, 0.56, 12.82], [1.79, 2.92, 14.04], [4.29, 1.94, 14.19], [1.94, 0.41, 15.02], [4.14, 4.14, 15.17], [0.56, 1.79, 16.39], [2.76, 2.76, 16.55], [0.41, 4.29, 17.37], [2.92, 0.56, 17.52], [1.79, 2.92, 18.74], [4.29, 1.94, 18.9], [1.94, 0.41, 19.72], [4.14, 4.14, 19.87], [0.56, 1.79, 21.09], [2.76, 2.76, 21.25], [0.41, 4.29, 22.07], [2.92, 0.56, 22.22], [1.79, 2.92, 23.44], [4.29, 1.94, 23.6], [1.93, 0.42, 24.42], [4.16, 4.14, 24.56], [0.56, 1.8, 25.79], [2.74, 2.79, 25.94], [0.38, 4.28, 26.83], [2.88, 0.59, 26.84], [1.84, 2.85, 28.15], [4.27, 2.0, 28.37], [1.81, 0.47, 29.01], [4.16, 4.44, 29.1], [0.49, 6.71, 7.24], [2.88, 7.5, 7.27], [0.42, 9.04, 7.97], [2.85, 5.18, 8.13], [1.84, 7.62, 9.46], [4.28, 6.64, 9.46], [1.95, 5.13, 10.34], [4.15, 8.85, 10.48], [0.55, 6.49, 11.7], [2.77, 7.47, 11.85], [0.41, 8.99, 12.67], [2.92, 5.27, 12.82], [1.79, 7.62, 14.04], [4.29, 6.64, 14.19], [1.94, 5.11, 15.02], [4.14, 8.84, 15.17], [0.56, 6.49, 16.39], [2.76, 7.46, 16.55], [0.41, 8.99, 17.37], [2.92, 5.27, 17.52], [1.79, 7.62, 18.74], [4.29, 6.64, 18.9], [1.94, 5.11, 19.72], [4.14, 8.84, 19.87], [0.56, 6.49, 21.09], [2.76, 7.46, 21.25], [0.41, 8.99, 22.07], [2.92, 5.27, 22.22], [1.79, 7.62, 23.44], [4.29, 6.64, 23.6], [1.93, 5.11, 24.41], [4.15, 8.84, 24.57], [0.54, 6.49, 25.78], [2.74, 7.49, 25.91], [0.4, 9.0, 26.82], [2.86, 5.26, 26.78], [1.86, 7.55, 28.12], [4.27, 6.71, 28.27], [1.8, 5.19, 28.93], [4.21, 9.09, 29.03], [0.49, 11.41, 7.24], [2.88, 12.2, 7.27], [0.42, 13.74, 7.97], [2.85, 9.88, 8.13], [1.84, 12.32, 9.46], [4.28, 11.34, 9.46], [1.95, 9.84, 10.34], [4.15, 13.55, 10.48], [0.55, 11.19, 11.7], [2.77, 12.17, 11.85], [0.41, 13.69, 12.67], [2.92, 9.97, 12.82], [1.79, 12.32, 14.04], [4.29, 11.34, 14.19], [1.94, 9.82, 15.02], [4.14, 13.54, 15.17], [0.56, 11.19, 16.39], [2.76, 12.17, 16.55], [0.41, 13.69, 17.37], [2.92, 9.97, 17.52], [1.79, 12.32, 18.74], [4.29, 11.34, 18.9], [1.94, 9.82, 19.72], [4.14, 13.54, 19.87], [0.56, 11.19, 21.09], [2.76, 12.17, 21.25], [0.41, 13.69, 22.07], [2.92, 9.97, 22.22], [1.79, 12.32, 23.44], [4.29, 11.34, 23.6], [1.93, 9.81, 24.41], [4.15, 13.55, 24.58], [0.54, 11.2, 25.78], [2.74, 12.2, 25.91], [0.4, 13.72, 26.84], [2.85, 9.98, 26.8], [1.85, 12.25, 28.11], [4.3, 11.39, 28.23], [1.83, 9.87, 28.99], [4.18, 13.73, 29.08], [1.96, 11.13, 50.36], [2.19, 10.52, 49.08], [3.54, 9.7, 48.93], [1.18, 9.4, 48.59], [2.17, 6.83, 48.63], [2.19, 11.46, 47.79], [4.57, 9.5, 47.74], [2.14, 5.95, 47.5], [4.4, 7.99, 47.36], [4.51, 10.48, 46.68], [3.27, 6.05, 46.41], [0.91, 6.02, 46.52], [4.47, 7.01, 46.14], [2.14, 8.8, 45.81], [4.51, 7.54, 44.79], [2.13, 9.32, 44.45], [3.31, 10.28, 44.1], [0.95, 10.28, 44.11], [2.13, 5.78, 43.91], [2.13, 8.3, 43.26], [4.48, 10.3, 43.07], [2.13, 6.77, 42.87], [4.48, 4.77, 42.69], [4.48, 9.3, 42.03], [3.31, 6.76, 41.84], [0.96, 6.76, 41.84], [4.48, 5.79, 41.5], [2.13, 11.06, 41.2], [4.49, 5.28, 40.14], [2.13, 10.55, 39.84], [3.31, 9.59, 39.5], [0.96, 9.58, 39.49], [2.13, 7.05, 39.3], [2.13, 11.57, 38.65], [4.48, 9.57, 38.46], [2.13, 6.05, 38.26], [4.48, 8.05, 38.08], [4.48, 10.58, 37.43], [3.31, 6.07, 37.23], [0.96, 6.06, 37.23], [4.48, 7.03, 36.89], [2.18, 8.81, 36.45], [4.49, 7.52, 35.51], [2.09, 9.33, 35.1], [3.2, 10.33, 34.63], [0.85, 10.24, 34.82], [2.17, 5.85, 34.63], [2.03, 8.33, 33.86], [4.46, 10.37, 33.71], [2.2, 6.81, 33.56], [4.53, 4.89, 33.71], [4.5, 9.53, 32.53], [3.48, 6.84, 32.64], [1.15, 6.54, 32.38], [4.53, 5.7, 32.38], [4.32, 4.88, 31.2], [1.96, 4.08, 50.36], [2.19, 3.47, 49.08], [3.54, 2.65, 48.93], [1.18, 2.35, 48.59], [2.17, 13.89, 48.63], [2.19, 4.41, 47.79], [4.57, 2.45, 47.74], [2.14, 13.0, 47.5], [4.4, 0.94, 47.36], [4.51, 3.43, 46.68], [3.27, 13.11, 46.41], [0.91, 13.07, 46.52], [4.47, 14.06, 46.14], [2.14, 1.75, 45.81], [4.51, 0.49, 44.79], [2.13, 2.26, 44.45], [3.31, 3.23, 44.1], [0.95, 3.23, 44.11], [2.13, 12.83, 43.91], [2.13, 1.25, 43.26], [4.48, 3.25, 43.07], [2.13, 13.83, 42.87], [4.48, 11.83, 42.69], [4.48, 2.25, 42.03], [3.31, 13.81, 41.84], [0.96, 13.81, 41.84], [4.48, 12.84, 41.5], [2.13, 4.01, 41.2], [4.49, 12.33, 40.14], [2.13, 3.5, 39.84], [3.31, 2.54, 39.5], [0.96, 2.53, 39.49], [2.13, 14.1, 39.3], [2.13, 4.52, 38.65], [4.48, 2.52, 38.46], [2.13, 13.1, 38.26], [4.48, 0.99, 38.08], [4.48, 3.52, 37.43], [3.31, 13.12, 37.23], [0.96, 13.11, 37.23], [4.48, 14.08, 36.91], [2.15, 1.7, 36.68], [4.48, 0.49, 35.53], [2.13, 2.28, 35.35], [3.29, 3.25, 34.98], [0.96, 3.26, 35.05], [2.17, 12.88, 34.66], [2.05, 1.33, 34.09], [4.51, 3.33, 34.01], [2.24, 13.94, 33.69], [4.56, 11.93, 33.42], [4.54, 2.48, 32.84], [3.56, 14.08, 32.82], [1.23, 13.78, 32.45], [4.58, 13.02, 32.3], [4.33, 12.55, 30.94]], "relaxed_positions_A": [[0.49, 2.01, 7.24], [2.88, 2.8, 7.27], [0.42, 4.34, 7.97], [2.85, 0.48, 8.13], [1.84, 2.91, 9.46], [4.28, 1.94, 9.46], [1.95, 0.43, 10.34], [4.15, 4.15, 10.48], [0.55, 1.79, 11.7], [2.77, 2.77, 11.85], [0.41, 4.29, 12.67], [2.92, 0.56, 12.82], [1.79, 2.92, 14.04], [4.29, 1.94, 14.19], [1.94, 0.41, 15.02], [4.14, 4.14, 15.17], [0.56, 1.79, 16.39], [2.76, 2.76, 16.55], [0.41, 4.29, 17.37], [2.92, 0.56, 17.52], [1.79, 2.92, 18.74], [4.29, 1.94, 18.9], [1.94, 0.41, 19.72], [4.14, 4.14, 19.87], [0.56, 1.79, 21.09], [2.76, 2.76, 21.25], [0.41, 4.29, 22.07], [2.92, 0.56, 22.22], [1.79, 2.92, 23.44], [4.29, 1.94, 23.6], [1.94, 0.41, 24.43], [4.15, 4.13, 24.56], [0.55, 1.8, 25.78], [2.74, 2.79, 25.95], [0.42, 4.29, 26.83], [2.89, 0.58, 26.84], [1.81, 2.82, 28.15], [4.25, 1.98, 28.4], [1.84, 0.42, 29.03], [4.22, 4.4, 29.09], [0.49, 6.71, 7.24], [2.88, 7.5, 7.27], [0.42, 9.04, 7.97], [2.85, 5.18, 8.13], [1.84, 7.62, 9.46], [4.28, 6.64, 9.46], [1.95, 5.13, 10.34], [4.15, 8.85, 10.48], [0.55, 6.49, 11.7], [2.77, 7.47, 11.85], [0.41, 8.99, 12.67], [2.92, 5.27, 12.82], [1.79, 7.62, 14.04], [4.29, 6.64, 14.19], [1.94, 5.11, 15.02], [4.14, 8.84, 15.17], [0.56, 6.49, 16.39], [2.76, 7.46, 16.55], [0.41, 8.99, 17.37], [2.92, 5.27, 17.52], [1.79, 7.62, 18.74], [4.29, 6.64, 18.9], [1.94, 5.11, 19.72], [4.14, 8.84, 19.87], [0.56, 6.49, 21.09], [2.76, 7.46, 21.25], [0.41, 8.99, 22.07], [2.92, 5.27, 22.22], [1.79, 7.62, 23.44], [4.29, 6.64, 23.6], [1.93, 5.11, 24.42], [4.15, 8.83, 24.56], [0.55, 6.49, 25.77], [2.74, 7.49, 25.93], [0.42, 9.0, 26.82], [2.89, 5.27, 26.79], [1.81, 7.52, 28.13], [4.24, 6.71, 28.31], [1.86, 5.12, 28.95], [4.24, 9.06, 29.06], [0.49, 11.41, 7.24], [2.88, 12.2, 7.27], [0.42, 13.74, 7.97], [2.85, 9.88, 8.13], [1.84, 12.32, 9.46], [4.28, 11.34, 9.46], [1.95, 9.84, 10.34], [4.15, 13.55, 10.48], [0.55, 11.19, 11.7], [2.77, 12.17, 11.85], [0.41, 13.69, 12.67], [2.92, 9.97, 12.82], [1.79, 12.32, 14.04], [4.29, 11.34, 14.19], [1.94, 9.82, 15.02], [4.14, 13.54, 15.17], [0.56, 11.19, 16.39], [2.76, 12.17, 16.55], [0.41, 13.69, 17.37], [2.92, 9.97, 17.52], [1.79, 12.32, 18.74], [4.29, 11.34, 18.9], [1.94, 9.82, 19.72], [4.14, 13.54, 19.87], [0.56, 11.19, 21.09], [2.76, 12.17, 21.25], [0.41, 13.69, 22.07], [2.92, 9.97, 22.22], [1.79, 12.32, 23.44], [4.29, 11.34, 23.6], [1.93, 9.81, 24.42], [4.15, 13.54, 24.57], [0.54, 11.19, 25.77], [2.74, 12.19, 25.92], [0.42, 13.73, 26.83], [2.86, 9.97, 26.81], [1.81, 12.24, 28.1], [4.25, 11.37, 28.25], [1.88, 9.81, 29.01], [4.19, 13.72, 29.09], [1.97, 11.14, 50.45], [2.2, 10.53, 49.17], [3.54, 9.72, 49.02], [1.19, 9.42, 48.69], [2.17, 6.85, 48.73], [2.2, 11.47, 47.88], [4.57, 9.52, 47.84], [2.15, 5.96, 47.59], [4.41, 8.0, 47.46], [4.52, 10.5, 46.78], [3.28, 6.07, 46.5], [0.92, 6.04, 46.61], [4.47, 7.02, 46.23], [2.14, 8.82, 45.9], [4.52, 7.56, 44.88], [2.14, 9.33, 44.54], [3.31, 10.3, 44.19], [0.96, 10.3, 44.2], [2.14, 5.79, 44.0], [2.14, 8.32, 43.35], [4.49, 10.31, 43.16], [2.14, 6.79, 42.96], [4.49, 4.79, 42.78], [4.49, 9.31, 42.13], [3.31, 6.77, 41.93], [0.97, 6.77, 41.93], [4.49, 5.81, 41.59], [2.14, 11.07, 41.3], [4.49, 5.29, 40.23], [2.14, 10.57, 39.93], [3.32, 9.6, 39.59], [0.97, 9.6, 39.58], [2.14, 7.06, 39.39], [2.14, 11.59, 38.75], [4.49, 9.59, 38.56], [2.14, 6.06, 38.36], [4.49, 8.06, 38.17], [4.49, 10.59, 37.52], [3.32, 6.08, 37.33], [0.97, 6.08, 37.33], [4.49, 7.04, 36.97], [2.2, 8.83, 36.52], [4.5, 7.54, 35.6], [2.09, 9.33, 35.16], [3.18, 10.36, 34.7], [0.83, 10.22, 34.93], [2.18, 5.88, 34.73], [2.04, 8.33, 33.94], [4.46, 10.39, 33.78], [2.21, 6.81, 33.62], [4.55, 4.91, 33.82], [4.51, 9.51, 32.64], [3.52, 6.86, 32.75], [1.17, 6.53, 32.46], [4.54, 5.69, 32.44], [4.29, 4.84, 31.31], [1.97, 4.09, 50.45], [2.2, 3.48, 49.17], [3.54, 2.66, 49.02], [1.19, 2.37, 48.69], [2.17, 13.9, 48.73], [2.2, 4.42, 47.88], [4.57, 2.47, 47.84], [2.15, 13.01, 47.59], [4.41, 0.95, 47.46], [4.52, 3.45, 46.78], [3.28, 13.12, 46.5], [0.92, 13.09, 46.61], [4.47, 14.07, 46.23], [2.14, 1.76, 45.9], [4.52, 0.51, 44.88], [2.14, 2.28, 44.54], [3.31, 3.25, 44.19], [0.96, 3.24, 44.2], [2.14, 12.84, 44.0], [2.14, 1.26, 43.35], [4.49, 3.26, 43.16], [2.14, 13.84, 42.96], [4.49, 11.84, 42.78], [4.49, 2.26, 42.13], [3.31, 13.82, 41.93], [0.97, 13.82, 41.93], [4.49, 12.86, 41.59], [2.14, 4.02, 41.3], [4.49, 12.34, 40.23], [2.14, 3.52, 39.93], [3.32, 2.55, 39.59], [0.97, 2.55, 39.58], [2.14, 14.12, 39.39], [2.14, 4.54, 38.75], [4.49, 2.54, 38.56], [2.14, 13.12, 38.36], [4.49, 1.01, 38.17], [4.49, 3.54, 37.52], [3.32, 13.13, 37.33], [0.97, 13.13, 37.33], [4.49, 14.1, 36.98], [2.17, 1.72, 36.75], [4.5, 0.51, 35.62], [2.14, 2.28, 35.41], [3.29, 3.27, 35.07], [0.95, 3.26, 35.16], [2.18, 12.92, 34.76], [2.07, 1.34, 34.16], [4.51, 3.35, 34.09], [2.25, 13.94, 33.74], [4.59, 11.94, 33.53], [4.54, 2.47, 32.95], [3.58, 14.07, 32.92], [1.23, 13.78, 32.54], [4.58, 13.01, 32.36], [4.31, 12.48, 31.04]], "largest_force_eV_per_A": 0.06}, "notes_on_the_results": {"warnings": ["Alone, the slab of RuSi has states deep in its gap, as a face that isn't fully reconstructed does. Its bare levels, the dipole and the work may therefore be far from a real surface's, and so may the line-up where the crystals hardly bond.", "The joined cell has next to no gap in r²SCAN, so the offsets depend on how the states there are filled."]}, "run_times": ["structure search with the learned potential PET-MAD and D3 (232 atoms): 859 s on 16 vCPUs (AMD EPYC).", "r²SCAN+rVV10 potentials and edges of a bulk crystal in our DFT code, 2 runs (8 to 28 atoms): 6 to 7 s each on 16 vCPUs (AMD EPYC).", "HSE06 band edges of a bulk crystal in our DFT code (8 atoms): 9 s on 16 vCPUs (AMD EPYC).", "HSE06 band edges of a bulk crystal in our DFT code (28 atoms): 6 s on 60 vCPUs (AMD EPYC).", "r²SCAN+rVV10 relaxation of a slab in our DFT code, 3 runs (112 to 232 atoms): 106 to 962 s each on 16 vCPUs (AMD EPYC, Intel Xeon).", "r²SCAN+rVV10 single point of a slab in our DFT code, 3 runs (112 to 232 atoms): 58 to 342 s each on 16 vCPUs (AMD EPYC, Intel Xeon)."]}